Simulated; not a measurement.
{"property": "ideal strength in uniaxial strain", "host": "InAs", "host_structure": "zinc-blende", "load": "uniaxial strain normal to (1 0 0)", "series": ["Ideal strengths of zinc-blende InAs", "The ideal strength of zinc-blende crystals in uniaxial strain normal to (1 0 0)"], "definition": "The crystal is stretched along z, the normal to (1 0 0), with that plane's lattice held, as in a film on a rigid substrate. Its atoms relax, and its planes may slide. The x axis is along [0 1 0]. The ideal strength is the first peak of the true stress against the engineering strain, along a path that keeps the cell's periodicity and the symmetry that the load leaves. It is an upper bound for a crystal with no defects, and real ones usually fail far below it.", "method": "r²SCAN, PBEsol and RPBE each relaxed the crystal and followed its own path, in VASP 6.6.1 (a patched build), in a cell of 2 atoms with 4,096 k-points and Gaussian smearing of 0.1 eV. All values are from plane waves to 600 eV and the PAW datasets In_d_GW and As_d. Stresses were corrected for the basis's Pulay stress. An optimiser of ours relaxed whatever the load's symmetry leaves free, until what was left should change the stress by about 1% or 0.02 GPa, though a point, even the peak, can be some 6% high where the crystal is about to give way. A fall of under 2% or 0.03 GPa isn't counted as a peak. The peak is the highest calculated point, so its strain can be off by half a step, and its stress can be about 2% low. HSE06 is a single point at r²SCAN's peak, on 125 k-points. Its stress is the slope of its energy along that path, with r²SCAN's change to the finer mesh added, so it only estimates its own peak. The runs had no spin, and at the highest stress a start from parallel moments found no lower state. r²SCAN's path was tested near its highest stress, and further back if it was unstable there. The test took the phonons by finite displacements (Phonopy), at the 16 wavevectors of a supercell of 32 atoms with 27 k-points, and long waves in every direction from the elastic constants under that stress. It misses instabilities at other wavevectors, and any that has healed by that strain. Wavevectors are in the conventional cell's reciprocal vectors. Gaps are those on the k-mesh. There is no spin–orbit coupling, zero-point motion or temperature.", "known_errors": "Values of this sort haven't been checked against measurements. In a sample of cases, a finer k-mesh with less smearing moved most peaks by under 1%, but several metals' by up to 7%. Where a curve pauses, the mesh can also decide whether that pause counts as the first peak, and so change the value severalfold. Single points in a second code, our DFT code, on the same structures gave most peak stresses within 2%, and all over 1 GPa within 6%. Where PBEsol's peak was estimated in the same way as HSE06's, as a test, it missed that functional's own by 1% at the median, but by over 10% in a few cases.", "peak_stress_GPa": {"r2SCAN": 15.4, "PBEsol": 14.3, "RPBE": 11.5, "HSE06": 16.0}, "agreement": "The methods span 4.5 GPa, or 31% of their mean size.", "strain_at_the_peak_percent": {"r2SCAN": 36.0, "PBEsol": 39.0, "RPBE": 36.0}, "how_the_path_ends": {"r2SCAN, PBEsol and RPBE": "The stress passes through a smooth peak."}, "earlier_instability": "In r²SCAN no tested phonon or long wave is clearly unstable at a strain of 30.0%, where the stress is 97% of its highest.", "peak_stress_over_modulus_under_this_load_r2SCAN": 0.187, "unstrained_crystal": {"space_group": "F-43m (216)", "conventional_cell_to_which_the_indices_refer": {"r2SCAN": {"a_ang": 6.11}, "PBEsol": {"a_ang": 6.086}, "RPBE": {"a_ang": 6.255}}, "modulus_under_this_load_from_the_elastic_constants_r2SCAN_GPa": 82, "the_same_from_a_parabola_through_the_path's_first_three_points_r2SCAN_GPa": 82, "structure_r2SCAN": {"cell_ang": [[3.055, 3.055, 0.0], [0.0, 3.055, 3.055], [3.055, 0.0, 3.055]], "atoms_ang": ["In 0.000 0.000 0.000", "As 1.528 1.528 1.528"]}}, "path_r2SCAN": {"columns": ["strain_percent", "stress_GPa", "energy_meV_per_atom", "volume_change_percent", "the_In–As_bond_that_stretches_most_ang", "gap_eV"], "rows": ["0.0 | 0.01 | 0.0 | 0.0 | 2.646 | 0.0", "1.2 | 0.98 | 1.0 | 1.2 | 2.656 | 0.0", "3.0 | 2.39 | 6.4 | 3.0 | 2.672 | 0.0", "6.0 | 4.61 | 25.2 | 6.0 | 2.7 | 0.0", "9.0 | 6.61 | 55.2 | 9.0 | 2.727 | 0.0", "12.0 | 8.43 | 95.4 | 12.0 | 2.756 | 0.0", "15.0 | 10.0 | 144.8 | 15.0 | 2.784 | 0.0", "18.0 | 11.5 | 202.3 | 18.0 | 2.813 | 0.0", "21.0 | 12.7 | 266.9 | 21.0 | 2.843 | 0.0", "24.0 | 13.7 | 337.4 | 24.0 | 2.873 | 0.0", "27.0 | 14.4 | 412.5 | 27.0 | 2.903 | 0.0", "30.0 | 15.0 | 491.1 | 30.0 | 2.934 | 0.0", "33.0 | 15.3 | 572.1 | 33.0 | 2.965 | 0.0", "36.0 | 15.4 | 654.2 | 36.0 | 2.997 | 0.0", "39.0 | 15.4 | 736.6 | 39.0 | 3.029 | 0.0", "42.0 | 15.3 | 818.6 | 42.0 | 3.061 | 0.0", "45.0 | 15.1 | 899.7 | 45.0 | 3.094 | 0.0"]}, "tests_of_stability_r2SCAN": {"columns": ["strain_percent", "lowest_phonon", "stiffness_of_the_softest_long_wave_GPa"], "rows": ["30.0 | 1.23 THz at q = (0, 1, 0) | 4.8"]}, "path_PBEsol_strain_percent_and_stress_GPa": "0.0 -0.01; 1.2 0.93; 3.0 2.28; 6.0 4.38; 9.0 6.29; 12.0 8.01; 15.0 9.54; 18.0 10.8; 21.0 11.9; 24.0 12.8; 27.0 13.5; 30.0 13.9; 33.0 14.2; 36.0 14.3; 39.0 14.3; 42.0 14.2; 45.0 14.0", "path_RPBE_strain_percent_and_stress_GPa": "0.0 0.0; 1.2 0.77; 3.0 1.89; 6.0 3.62; 9.0 5.19; 12.0 6.59; 15.0 7.83; 18.0 8.89; 21.0 9.76; 24.0 10.4; 27.0 11.0; 30.0 11.3; 33.0 11.5; 36.0 11.5; 39.0 11.5; 42.0 11.4; 45.0 11.2", "at_the_highest_stress_r2SCAN": {"space_group": "I-4m2 (119)", "stresses_xx_yy_zz_yz_xz_xy_GPa_tension_positive": [4.21, 4.21, 15.4, 0.0, 0.0, 0.0], "bonds_in_the_cell_with_their_lengths_unstrained_and_here_ang": ["4 In–As: 2.65 to 3.00"], "structure": {"cell_ang": [[3.055, 3.055, 0.0], [0.0, 3.055, 4.155], [3.055, 0.0, 4.155]], "atoms_ang": ["In 0.000 0.000 0.000", "As 1.528 1.528 2.077"]}}, "gaps_there_on_HSE06's_mesh_eV": {"HSE06": 0.0, "r2SCAN": 0.0}, "run_times": ["r²SCAN relaxation of the crystal, in VASP (2 atoms): 173 s on 16 vCPUs (AMD EPYC).", "r²SCAN relaxations along the path, in VASP (2 atoms): 1,044 s on 16 vCPUs (Intel Xeon).", "r²SCAN single point at the peak, and a trial of moments, in VASP (2 atoms): 384 s on 16 vCPUs (AMD EPYC).", "HSE06 single point at the peak, in VASP (2 atoms): 1,080 s on 32 vCPUs (AMD EPYC).", "r²SCAN single point at the peak, in VASP (2 atoms): 62 s on 16 vCPUs (Intel Xeon).", "r²SCAN phonons and stiffness of the unstrained crystal, in VASP (32 atoms): 4,674 s on 32 vCPUs (AMD EPYC).", "r²SCAN phonons and stiffness of the strained crystal, in VASP (32 atoms): 5,598 s on 32 vCPUs (AMD EPYC).", "PBEsol relaxation of the crystal, in VASP (2 atoms): 38 s on 16 vCPUs (AMD EPYC).", "PBEsol relaxations along the path, in VASP (2 atoms): 489 s on 16 vCPUs (AMD EPYC).", "RPBE relaxation of the crystal, in VASP (2 atoms): 62 s on 16 vCPUs (AMD EPYC).", "RPBE relaxations along the path, in VASP (2 atoms): 526 s on 16 vCPUs (AMD EPYC)."]}